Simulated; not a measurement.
{"material": "P6₃mc GaN(0001)A on P-6m2 GaSe(0001)", "family": "junctions of semiconductors and insulators", "design": {"substrate": "GaSe", "film": "GaN", "fit": 1}, "method": "One abrupt interface between two stoichiometric slabs in vacuum, at 0 K, with the film strained to the substrate. Indices are on the axes of each space group's standard setting. Each crystal was relaxed beforehand in r²SCAN+rVV10 in VASP. The learned potential PET-MAD ranked its faces and endings, and with D3 chose the arrangement, and but for magnetic metals and some other magnets set the film's thinning and inner displacements and each slab's far face, which DFT holds as they are. r²SCAN+rVV10 in our DFT code (PAW, 480 eV, dipole correction) relaxed up to 6 Å on each side of the interface, and the same atoms of each slab alone, for up to three pairs of endings. The values are those of the pair with the highest work of separation less the cost of its two cuts, which is the potential's less what the bare slabs gain in DFT. Band edges are those of the unstrained bulk crystals in HSE06, plus any spin–orbit shift from r²SCAN in VASP, lined up by the atoms' potentials in each slab's middle, and followed to the interface along any field there.", "check_against_measurements": {"summary": "The valence offsets were compared with published measurements on 103 pairs, whatever face was measured, and the conduction offsets on 40, many of them derived from measured gaps. They were 0.91 and 0.93 eV off (root mean square). Half of the valence offsets were within 0.38 eV, but 19 missed by over 1 eV, and the worst by 3.9 eV. Sorted afterwards, those with a face that is said to be made neutral by a partly filled plane, or with a warning of a field, did no better than predicting no change, and those with a gap of over 6 eV were about 1.2 eV off. The work and the dipole are unchecked. About a fifth of the library was added after this comparison: most of its magnets, ordered alloys and semimetals, every crystal of over 24 atoms, and those with Pr, Nd or a noble gas.", "properties": {"valence offset": {"bar": "missed, with a mean error in a change of 0.92 eV, against a bar of 0.35 and 1.76 for predicting no change", "least_change_taken_as_resolved": "0.95 eV"}, "conduction offset": {"bar": "missed, with a mean error in a change of 0.70 eV, against a bar of 0.35 and 1.42 for predicting no change", "least_change_taken_as_resolved": "0.95 eV"}}}, "warnings": ["Nothing tests how far the two crystals would react in time, or whether this interface could be grown. Other faces, endings or oxygen contents can give very different values."], "caution": "Some of these results are doubtful; see the notes after them.", "substrate": {"formula": "GaSe", "space_group": "P-6m2", "lattice_lengths_A": [3.76, 3.76, 16.028], "face": "(0001)", "cells_in_the_ending": 1, "outer_planes_before_relaxing": "Se, Ga at 1.2 Å", "on_the_relaxed_bare_face": "each element's outermost atom lies at a depth of 0.0 Å for Se and 1.2 Å for Ga", "hse06_gap_eV": 1.78, "r2scan_rvv10_gap_without_spin_orbit_coupling_eV": 1.39, "spin_orbit_coupling_included": true, "bare_ionisation_energy_eV": 5.41, "bare_electron_affinity_eV": 3.63}, "film": {"formula": "GaN", "space_group": "P6_3mc", "lattice_lengths_A": [3.182, 3.182, 5.183], "face": "(0001)A", "cells_in_the_ending": 4, "outer_planes_before_relaxing": "N, Ga₄ at 2.0 Å, N₄ at 2.6 Å", "on_the_relaxed_bare_face": "each element's outermost atom lies at a depth of 0.0 Å for N and 1.1 Å for Ga", "note": "The lattice lengths are the unstrained crystal's, and the bare levels the strained film's.", "hse06_gap_eV": 3.2, "r2scan_rvv10_gap_without_spin_orbit_coupling_eV": 2.32, "spin_orbit_coupling_included": true, "bare_ionisation_energy_eV": 7.43, "bare_electron_affinity_eV": 4.23}, "fit": "4 cells of GaN(0001)A on 3 of GaSe(0001), with [2-1-10] along [1-100], in 36.7 Å² and 120 atoms; the film is strained by +2.3% and +2.3% in the plane and −1.1% along its normal", "values": {"valence_offset_eV": -2.27, "conduction_offset_eV": -0.85, "work_of_separation_J_per_m2": 0.42, "shortest_distance_across_A": 1.83, "interface_dipole_eV": -0.26, "alignment": "staggered (type II), with the lower conduction edge in GaN and the higher valence edge in GaSe"}, "standard_errors": {"valence_offset_eV": 0.1, "conduction_offset_eV": 0.1, "interface_dipole_eV": 0.1}, "definitions": {"valence_offset_eV": "The film's valence edge less the substrate's.", "conduction_offset_eV": "The film's conduction edge less the substrate's.", "work_of_separation_J_per_m2": "The energy to part the interface into two relaxed slabs, with the film still strained.", "shortest_distance_across_A": "The shortest distance between an atom of the substrate and one of the film.", "interface_dipole_eV": "How far joining raises the film's levels against the substrate's, from where a common vacuum level puts them.", "standard_errors": "Rough allowances for tied endings, a field in a slab, charge in r²SCAN's bands or a semimetal's gap on the k-mesh. They aren't statistical, and leave out the method's own error."}, "search": ["the learned potential PET-MAD, with D3's dispersion, relaxed 32 placings of 4 pairs of endings, and has a work of separation of 0.70 J/m² for this one", "GaSe ends, before relaxing and in one cell of its face, in Se, Ga at 1.2 Å", "GaN(0001)A is made neutral by a partly filled outer plane, and ends, before relaxing and in 4 cells of its face, in N, Ga₄ at 2.0 Å, N₄ at 2.6 Å"], "other_endings": ["in the same DFT with GaSe ending in another arrangement of the same planes, which ranks 0.00 J/m² behind: valence offset −2.25 eV, conduction offset −0.83 eV, dipole −0.25 eV and work of separation 0.42 J/m², with a bare ionisation energy of 5.43 eV for GaSe and N–Se nearest across (its joined cell's furthest atom, of Ga, moved 0.87 Å; less sure, for a field in a slab, next to no gap in the joined cell, states deep in a bare slab's gap and a rearranged bare slab)", "in the same DFT with GaSe ending in another arrangement of the same planes and GaN ending in Ga₃, N₄ at 0.6 Å, Ga₄ at 2.6 Å, which ranks 0.33 J/m² behind: valence offset −0.16 eV, conduction offset +1.26 eV, dipole +0.24 eV and work of separation 0.37 J/m², with a bare ionisation energy of 5.43 eV for GaSe, a bare ionisation energy of 5.84 eV for GaN and Ga–Se nearest across (its joined cell's furthest atom, of Ga, moved 0.37 Å; less sure, for a field in a slab, next to no gap in the joined cell and states deep in a bare slab's gap)", "another pair of endings ties with the first, in this ranking or in the potential's alone, so its values could have come first"], "bonding": "shortest distance across 1.83 Å (N–Se, the film's atom first); contacts within 1.17 times their covalent radii and 0.7 Å of both atoms' shortest: N–Se 2.7 per nm² at 1.83 Å, N–Ga 2.7 per nm² at 1.93 Å, Ga–Se 5.4 per nm² at 2.38–2.50 Å", "structure": {"cell_A": [[0.0, 6.512, 0.0], [-5.64, -3.256, 0.0], [0.0, 0.0, 67.2]], "symbols": "Se Ga Ga Se Se Ga Ga Se Se Ga Ga Se Se Ga Ga Se Se Ga Ga Se Se Ga Ga Se Se Ga Ga Se Se Ga Ga Se Se Ga Ga Se Se Ga Ga Se Se Ga Ga Se Se Ga Ga Se N N N Ga Ga Ga Ga N N N N Ga Ga Ga Ga N N N N Ga Ga Ga Ga N N N N Ga Ga Ga Ga N N N N Ga Ga Ga Ga N N N N Ga Ga Ga Ga N N N N Ga Ga Ga Ga N N N N Ga Ga Ga Ga N N N N Ga Ga Ga Ga N", "substrate_atoms": 48, "positions_from_the_learned_potential_A": [[-3.76, 0.0, 7.44], [-3.76, 2.17, 8.61], [-3.76, 2.17, 11.05], [-3.76, -0.0, 12.21], [-1.88, 1.09, 15.48], [-3.76, -0.0, 16.63], [-3.76, -0.0, 19.07], [-1.88, 1.09, 20.22], [-3.76, -0.0, 23.49], [-3.76, 2.17, 24.65], [-3.76, 2.17, 27.08], [-3.76, -0.0, 28.24], [-1.88, 1.09, 31.5], [-3.76, 0.0, 32.74], [-3.63, -0.08, 35.31], [-1.61, 1.17, 36.29], [-0.0, 0.0, 7.44], [-0.0, 2.17, 8.61], [-5.64, -1.09, 11.05], [0.0, 0.0, 12.21], [-3.76, -2.17, 15.48], [0.0, 0.0, 16.63], [0.0, 0.0, 19.07], [-3.76, -2.17, 20.22], [0.0, 0.0, 23.49], [0.0, 2.17, 24.65], [0.0, 2.17, 27.08], [0.0, 0.0, 28.24], [-3.76, -2.17, 31.5], [-0.01, 0.0, 32.59], [-5.58, 3.28, 34.99], [-3.71, 4.05, 36.26], [-1.88, 3.26, 7.44], [-1.88, -1.08, 8.61], [-1.88, 5.43, 11.05], [-1.88, 3.26, 12.21], [0.0, 4.34, 15.48], [-1.88, 3.26, 16.63], [-1.88, 3.26, 19.07], [0.0, 4.34, 20.22], [-1.88, 3.26, 23.49], [-1.88, 5.43, 24.65], [-1.88, 5.43, 27.08], [-1.88, 3.26, 28.24], [0.0, 4.34, 31.5], [-1.88, 3.26, 32.59], [-1.87, 3.16, 35.0], [-0.49, 4.62, 36.43], [-0.32, 0.29, 59.75], [-3.18, -1.37, 59.75], [-3.18, 1.94, 59.76], [-1.43, 1.67, 59.19], [-1.43, 5.41, 59.19], [-4.11, 3.54, 59.25], [-3.82, 0.29, 59.19], [-1.28, 1.93, 57.26], [-1.28, 5.16, 57.26], [-4.11, 3.55, 57.23], [-4.13, 0.29, 57.26], [-0.35, 3.55, 56.66], [-0.32, 0.29, 56.66], [-3.18, -1.37, 56.66], [-3.18, 1.95, 56.66], [-0.35, 3.55, 54.7], [-0.35, 0.29, 54.7], [-3.17, -1.34, 54.7], [-3.17, 1.92, 54.7], [-1.29, 1.92, 54.1], [-1.29, 5.17, 54.1], [-4.11, 3.55, 54.1], [-4.11, 0.29, 54.1], [-1.29, 1.92, 52.14], [-1.29, 5.18, 52.14], [-4.11, 3.55, 52.14], [-4.11, 0.29, 52.14], [-0.35, 3.55, 51.54], [-0.35, 0.29, 51.54], [-3.17, -1.34, 51.54], [-3.17, 1.92, 51.54], [-0.35, 3.55, 49.58], [-0.35, 0.29, 49.58], [-3.17, -1.34, 49.58], [-3.17, 1.92, 49.58], [-1.29, 1.92, 48.97], [-1.29, 5.17, 48.97], [-4.11, 3.55, 48.97], [-4.11, 0.29, 48.97], [-1.29, 1.92, 47.01], [-1.29, 5.18, 47.01], [-4.11, 3.55, 47.01], [-4.11, 0.29, 47.01], [-0.35, 3.55, 46.41], [-0.35, 0.29, 46.41], [-3.17, -1.34, 46.41], [-3.17, 1.92, 46.41], [-0.35, 3.55, 44.45], [-0.35, 0.29, 44.45], [-3.17, -1.34, 44.45], [-3.17, 1.92, 44.45], [-1.29, 1.92, 43.84], [-1.29, 5.17, 43.84], [-4.11, 3.55, 43.84], [-4.11, 0.29, 43.84], [-1.29, 1.9, 41.85], [-1.29, 5.17, 41.85], [-4.1, 3.55, 41.84], [-4.11, 0.29, 41.86], [-0.35, 3.53, 41.34], [-0.33, 0.28, 41.33], [-3.16, -1.32, 41.31], [-3.17, 1.91, 41.31], [-0.38, 3.5, 39.36], [-0.32, 0.27, 39.29], [-3.16, -1.29, 39.28], [-3.18, 1.92, 39.29], [-1.3, 1.88, 38.84], [-1.27, 5.14, 38.84], [-4.07, 3.57, 38.81], [-4.17, 0.31, 38.69], [-4.59, 0.47, 36.82]], "relaxed_positions_A": [[-3.76, 0.0, 7.44], [-3.76, 2.17, 8.61], [-3.76, 2.17, 11.05], [-3.76, 0.0, 12.21], [-1.88, 1.09, 15.48], [-3.76, 0.0, 16.63], [-3.76, 0.0, 19.07], [-1.88, 1.09, 20.22], [-3.76, 0.0, 23.49], [-3.76, 2.17, 24.65], [-3.76, 2.17, 27.08], [-3.76, 0.0, 28.24], [-1.88, 1.09, 31.5], [-3.81, -0.0, 32.78], [-3.32, -0.31, 35.21], [-1.23, 1.32, 36.57], [-0.0, 0.0, 7.44], [-0.0, 2.17, 8.61], [-5.64, -1.09, 11.05], [0.0, 0.0, 12.21], [-3.76, -2.17, 15.48], [0.0, 0.0, 16.63], [0.0, 0.0, 19.07], [-3.76, -2.17, 20.22], [0.0, 0.0, 23.49], [0.0, 2.17, 24.65], [0.0, 2.17, 27.08], [0.0, 0.0, 28.24], [-3.76, -2.17, 31.5], [0.03, 0.01, 32.58], [-6.42, 3.01, 34.79], [-3.73, 3.92, 36.12], [-1.88, 3.26, 7.44], [-1.88, -1.08, 8.61], [-1.88, 5.43, 11.05], [-1.88, 3.26, 12.21], [0.0, 4.34, 15.48], [-1.88, 3.26, 16.63], [-1.88, 3.26, 19.07], [0.0, 4.34, 20.22], [-1.88, 3.26, 23.49], [-1.88, 5.43, 24.65], [-1.88, 5.43, 27.08], [-1.88, 3.26, 28.24], [0.0, 4.34, 31.5], [-1.85, 3.24, 32.63], [-1.77, 3.08, 35.09], [-0.19, 4.52, 36.36], [0.17, 0.45, 59.69], [-2.69, -1.2, 59.69], [-2.69, 2.11, 59.69], [-0.94, 1.84, 59.12], [-0.93, 5.58, 59.13], [-3.61, 3.71, 59.19], [-3.33, 0.45, 59.13], [-0.79, 2.1, 57.2], [-0.79, 5.33, 57.2], [-3.61, 3.71, 57.17], [-3.63, 0.46, 57.2], [0.14, 3.71, 56.59], [0.18, 0.46, 56.59], [-2.69, -1.2, 56.59], [-2.69, 2.11, 56.59], [0.14, 3.71, 54.64], [0.14, 0.46, 54.64], [-2.68, -1.17, 54.64], [-2.68, 2.09, 54.64], [-0.8, 2.09, 54.04], [-0.8, 5.34, 54.04], [-3.61, 3.71, 54.04], [-3.61, 0.46, 54.04], [-0.79, 2.09, 52.08], [-0.79, 5.34, 52.08], [-3.61, 3.72, 52.08], [-3.61, 0.46, 52.08], [0.15, 3.72, 51.47], [0.15, 0.46, 51.47], [-2.67, -1.17, 51.47], [-2.67, 2.09, 51.47], [0.14, 3.71, 49.51], [0.14, 0.46, 49.51], [-2.68, -1.17, 49.51], [-2.68, 2.09, 49.51], [-0.8, 2.09, 48.91], [-0.8, 5.34, 48.91], [-3.61, 3.71, 48.91], [-3.61, 0.46, 48.91], [-0.79, 2.09, 46.95], [-0.79, 5.34, 46.95], [-3.61, 3.72, 46.95], [-3.61, 0.46, 46.95], [0.15, 3.72, 46.34], [0.15, 0.46, 46.34], [-2.67, -1.17, 46.34], [-2.67, 2.09, 46.34], [0.14, 3.71, 44.39], [0.14, 0.46, 44.39], [-2.68, -1.17, 44.39], [-2.68, 2.09, 44.39], [-0.8, 2.09, 43.78], [-0.8, 5.34, 43.78], [-3.61, 3.71, 43.78], [-3.61, 0.46, 43.78], [-0.8, 2.07, 41.81], [-0.8, 5.34, 41.82], [-3.61, 3.73, 41.82], [-3.61, 0.46, 41.83], [0.15, 3.71, 41.26], [0.16, 0.44, 41.24], [-2.68, -1.15, 41.19], [-2.69, 2.09, 41.22], [0.15, 3.7, 39.32], [0.18, 0.42, 39.28], [-2.68, -1.13, 39.19], [-2.7, 2.11, 39.26], [-0.78, 2.08, 38.79], [-0.78, 5.32, 38.72], [-3.6, 3.74, 38.61], [-3.65, 0.5, 38.52], [-4.13, 0.65, 36.67]], "largest_force_eV_per_A": 0.024}, "notes_on_the_results": {"known_limit": "No atom of GaN moved so far in the joined cell, so that slab may have rearranged differently there, or not at all.", "warnings": ["The slab of GaN carries a field, by which its levels are put 0.68 eV lower at the interface than in its middle. The values are less sure for that.", "Alone, the slab of GaN has states deep in its gap, as a face that isn't fully reconstructed does. Its bare levels, the dipole and the work may therefore be far from a real surface's, and so may the line-up where the crystals hardly bond.", "The joined cell has next to no gap in r²SCAN, so the offsets depend on how the states there are filled.", "Alone, the slab of GaN has rearranged, moving an atom of N by 3.2 Å, much as in the joined cell. Its bare levels are that slab's, and the work is measured against it."]}, "run_times": ["structure search with the learned potential PET-MAD and D3 (120 atoms): 263 s on 16 vCPUs (Intel Xeon).", "r²SCAN+rVV10 potentials and edges of a bulk crystal in our DFT code, 2 runs (4 to 8 atoms): 5 to 6 s each on 16 vCPUs (AMD EPYC, Intel Xeon).", "HSE06 band edges of a bulk crystal in our DFT code, 2 runs (4 to 8 atoms): 9 s each on 16 vCPUs (AMD EPYC, Intel Xeon).", "r²SCAN+rVV10 relaxation of a slab in our DFT code, 9 runs (48 to 120 atoms): 61 to 3,209 s each on 16 vCPUs (AMD EPYC, Intel Xeon).", "r²SCAN+rVV10 single point of a slab in our DFT code, 7 runs (48 to 120 atoms): 26 to 266 s each on 16 vCPUs (AMD EPYC, Intel Xeon)."]}